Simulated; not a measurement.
{"reaction": "MoO2Cl2 + SiH3N(CH3)2 → MoO2(N(CH3)2)Cl + SiH3Cl", "what": "Exchange of ligands in the gas: Cl on Mo changes places with N(CH3)2 on the Si of SiH3N(CH3)2.", "about": "One reaction of two uncharged molecules in the gas. The first is a precursor for atomic layer or chemical vapour deposition, a fragment of one or the product of its earlier exchanges, and the other a co-reactant, etchant, by-product or radical that it may meet. Such reactions run where doses overlap, and are only analogues of those on a surface. The reaction was listed by rule, so the same pair may react faster in another way, and its molecules may never have been made. Each is taken as a monomer, though some, such as BH3 and many of Al's, dimerise. Formulas show which atoms are joined, and no multiple bonds.", "method": {"program": "PySCF 2.15.1, in Gaussian basis sets with density fitting. Elements beyond Kr have scalar-relativistic core potentials, and lighter ones no relativity.", "search": "The learned potential OrbMol-v2 searched each molecule's shapes, conformers and spins. It sought the path from random guesses with the bonds half made, and by drawing the free molecules together, and followed each saddle down on both sides. Isomers of one complex are taken to interconvert freely.", "structures": "The lowest few forms of each molecule and the lowest path's saddles were relaxed in ωB97X-D3(BJ), in def2-TZVP with def2-SVP on C and H. So were that path's intermediates, and the reactants' complex and the deepest one where the potential binds them by over 34 kJ/mol, in one whole spin. That functional also gave the harmonic vibrations (by finite differences), the dipoles, the Mayer bond orders and the Hirshfeld charges, whose free atoms are spherical, spin-restricted Hartree–Fock ones.", "energies": "Single points on those structures in def2-TZVPD, with no counterpoise correction. ωB97M-V is the main method, and each molecule has the spin that is lowest in it. Open shells are unrestricted, and so is a singlet saddle, pair's complex or molecule with a partly filled d shell, where ωB97X-D3(BJ) finds that lower. Those states were tested for stability only in that functional, from which the others start. The d⁰ molecules of Cr, Ru and Os were tested too, unless a doubt says otherwise, but are taken as open shells only where all four functionals prefer that by 8 kJ/mol or more, since exact exchange favours it. Other singlet molecules are restricted and untested. r²SCAN has no exact exchange, and usually puts barriers too low. Spin–orbit coupling is left out, but for the levels of free O, OH and halogen atoms, which are from separate first-order PBE0 runs in our DFT code.", "CCSD(T)": "On restricted Hartree–Fock orbitals with a frozen core, in def2-TZVPP, plus MP2's change on going to def2-QZVPP. It isn't extrapolated to a complete basis. Transition metals' outer s and p shells, and the d shells of Ga to Br and In to I, are correlated in these valence bases with no counterpoise correction, which overbinds their saddles and complexes (by up to 26 kJ/mol, or 39%, in a few tests in MP2).", "thermal_terms": "Ideal gases at 1 bar, of rigid rotors with unscaled harmonic vibrations, each in one conformer. The entropy of modes under about 100 cm⁻¹ is damped by Grimme's formula. All the methods share these terms.", "rates": "Transition-state theory from the free reactants over each saddle, with Eckart's tunnelling. That is in series with their meeting, as hard spheres 5 Å across, and with the products' parting, by detailed balance with such a meeting (or for a single product, with its falling apart at kT/h). They're forward rates, in the limit of high pressure, with any complex in a steady state. An error of 10 kJ/mol changes one eightfold at 300 °C. The shared entropies' error can be tenfold too, and isn't in the spread."}, "known_errors": ["Against measurements on small molecules, ωB97M-V missed three of our five marks. Its reaction enthalpies are off by 7 kJ/mol on average (8%) in 27 cases with no transition metal, which passed, and by 20 (24%) in 14 with one, which missed. Its 16 rates of abstraction are off threefold on average, which passed. Its 12 other rates are off twentyfold, and their changes between like cases by 106%, which missed. The worst are its only two of transition metals: Ti(NMe2)4 with NH3 is ten million times too slow, for no known reason, and Fe(CO)4 with H2, which changes spin, 20,000 times too fast. Its 20 activation energies are off by 7 kJ/mol (42%), which missed. In that order CCSD(T), which lacks that Ti case, is off by 6%, 16%, elevenfold, eightfold and 21%. Four more cases have no calculated rate. Nearly all the rates are of silanes and germanes, and none is of Mo, W, Ru, Rh or Ir, nor of an exchange between centres, a silylation, an addition to an oxo or a transfer of O.", "In 47 random cases with a rate, most of them small, a separate search from other random starts gave one over ten times higher in 1 (2%), by 300,000 times, and over ten times lower in 2.", "DFT refines only the potential's lowest saddle for a stage, unless that fails. "], "molecules": {"MoO2Cl2": {"spin": "singlet", "reacting_bonds": ["Mo–Cl 2.24 Å, order 1.00"], "charges_e": ["Mo +0.89"], "dipole_D": 1.02, "symmetry_number": 2}, "SiH3N(CH3)2": {"spin": "singlet", "reacting_bonds": ["Si–N 1.72 Å, order 1.11"], "charges_e": ["Si +0.34"], "dipole_D": 1.06, "symmetry_number": 1}, "MoO2(N(CH3)2)Cl": {"spin": "singlet", "reacting_bonds": ["Mo–N 1.89 Å, order 1.05"], "charges_e": ["Mo +0.88"], "dipole_D": 4.98, "symmetry_number": 1}, "SiH3Cl": {"spin": "singlet", "reacting_bonds": ["Si–Cl 2.05 Å, order 1.13"], "charges_e": ["Si +0.34"], "dipole_D": 1.34, "symmetry_number": 3}}, "reaction_enthalpy_at_298_K_kJ_mol": {"ωB97M-V": -31.0, "PW6B95-D3(BJ)": -31.8, "PBE0-D3(BJ)": -33.8, "r²SCAN-D4": -32.7, "CCSD(T)": -33.2, "range": "2.8 kJ/mol, 9% of their mean size", "signs": "agree"}, "of_which_zero_point_kJ_mol": -0.3, "reaction_entropy_at_298_K_J_mol_K": -10.6, "ωB97M-V_reaction_free_energy_at_1_bar_kJ_mol": {"100 °C": -26.8, "200 °C": -25.4, "300 °C": -23.9, "400 °C": -22.3}, "paths": [{"whole_spin": "singlet", "tries": 128, "path": "The lowest found. A lower one may exist.", "stages": [{"saddle_between": "the reactants' complex and the products' complex, by descents on the potential, whose saddle is like this one", "imaginary_mode_cm-1": "72i", "enthalpy_over_the_free_reactants_at_298_K_kJ_mol": {"ωB97M-V": 15.1, "PW6B95-D3(BJ)": 15.1, "PBE0-D3(BJ)": 13.4, "r²SCAN-D4": 16.7, "CCSD(T)": 11.9, "range": "4.8 kJ/mol, 33% of their mean size", "signs": "agree"}, "of_which_zero_point_kJ_mol": 6.8, "entropy_at_298_K_J_mol_K": -199.5, "parting": ["Mo–Cl 2.74 Å, order 0.39", "Si–N 2.24 Å, order 0.35"], "forming": ["Mo–N 2.03 Å, order 0.73", "Si–Cl 2.15 Å, order 0.85"], "charge_on_the_first_reactants_atoms_e": -0.04, "structure_Å": "Mo 0.00 0.00 0.00; Cl -2.26 1.52 -0.33; Cl 0.93 2.07 -0.27; O -0.43 -0.33 1.57; O 1.31 -0.98 -0.33; C -1.27 -2.44 -1.07; H -0.31 -2.84 -1.43; H -1.41 -2.73 -0.02; H -2.10 -2.88 -1.67; N -1.31 -0.98 -1.19; C -1.01 -0.56 -2.57; H -1.80 -0.92 -3.25; H -1.00 0.54 -2.64; H -0.04 -0.96 -2.91; Si -3.36 -0.31 -0.58; H -3.15 -1.30 0.49; H -3.65 -0.79 -1.96; H -4.66 0.33 -0.21"}], "lowest_complexes_found": [{"what": "the reactants' complex", "enthalpy_over_the_free_reactants_at_298_K_kJ_mol": {"ωB97M-V": -62.9, "PW6B95-D3(BJ)": -59.6, "PBE0-D3(BJ)": -57.9, "r²SCAN-D4": -55.9, "range": "7.0 kJ/mol, 12% of their mean size", "signs": "agree"}, "entropy_at_298_K_J_mol_K": -197.2, "parting": ["Mo–Cl 2.34 Å, order 0.87", "Si–N 1.81 Å, order 0.81"], "forming": ["Mo–N 2.31 Å, order 0.42", "Si–Cl 3.10 Å, order 0.07"], "charge_on_the_first_reactants_atoms_e": -0.2}]}], "rates": {"°C": [100, 200, 300, 400], "log10_rate_constant_cm3_per_molecule_and_s": {"ωB97M-V": [-19.0, -18.4, -17.9, -17.6], "PW6B95-D3(BJ)": [-19.0, -18.4, -17.9, -17.6], "PBE0-D3(BJ)": [-18.7, -18.2, -17.8, -17.5], "r²SCAN-D4": [-19.2, -18.5, -18.1, -17.7], "CCSD(T)": [-18.5, -18.0, -17.6, -17.4], "range": [0.7, 0.5, 0.5, 0.3]}, "ωB97M-V_log10_chance_per_collision": [-9.5, -8.9, -8.5, -8.2], "ωB97M-V_limited_at_300_°C_by": "a saddle", "ωB97M-V_tunnelling_factor_at_the_highest_saddle": [1.0, 1.0, 1.0, 1.0]}, "run_times": ["search over shapes, conformers and spins, with the learned potential OrbMol-v2, 4 runs (5 to 13 atoms): 12 to 37 s each on 4 vCPUs (AMD EPYC).", "ωB97X-D3(BJ) relaxations and vibrations, and single points in four functionals, in PySCF, 2 runs (5 to 13 atoms): 182 to 879 s each on 8 vCPUs (AMD EPYC, Intel Xeon).", "ωB97X-D3(BJ) relaxations and vibrations, and single points in four functionals, in PySCF, 2 runs (5 to 13 atoms): 37 to 245 s each on 4 vCPUs (AMD EPYC).", "search for a reaction's path, with the learned potential OrbMol-v2, 2 runs (18 atoms): 485 to 656 s each on 16 vCPUs (AMD EPYC).", "ωB97X-D3(BJ) saddle search and vibrations, and single points in four functionals, in PySCF (18 atoms): 1,234 s on 16 vCPUs (AMD EPYC).", "ωB97X-D3(BJ) relaxation of a complex, its vibrations, and single points in four functionals, in PySCF (18 atoms): 1,511 s on 16 vCPUs (AMD EPYC).", "CCSD(T) in a triple-zeta basis, and MP2 in that and a quadruple-zeta one, in PySCF (18 atoms): 5,317 s on 32 vCPUs (Intel Xeon).", "CCSD(T) in a triple-zeta basis, and MP2 in that and a quadruple-zeta one, in PySCF, 2 runs (5 to 13 atoms): 304 to 349 s each on 8 vCPUs (AMD EPYC).", "CCSD(T) in a triple-zeta basis, and MP2 in that and a quadruple-zeta one, in PySCF (13 atoms): 2,278 s on 16 vCPUs (AMD EPYC).", "CCSD(T) in a triple-zeta basis, and MP2 in that and a quadruple-zeta one, in PySCF (5 atoms): 24 s on 4 vCPUs (AMD EPYC)."]}